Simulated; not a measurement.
{"material": "R-3c Ga₂O₃(01-12) on F-43m LiZnN(110)", "family": "junctions of semiconductors and insulators", "design": {"substrate": "LiZnN", "film": "Ga2O3 R-3c", "fit": 1}, "method": "One abrupt interface between two stoichiometric slabs in vacuum, at 0 K, with the film strained to the substrate. Indices are on the axes of each space group's standard setting. Each crystal was relaxed beforehand in r²SCAN+rVV10 in VASP. The learned potential PET-MAD ranked its faces and endings, and with D3 chose the arrangement, and but for magnetic metals and some other magnets set the film's thinning and inner displacements and each slab's far face, which DFT holds as they are. r²SCAN+rVV10 in our DFT code (PAW, 480 eV, dipole correction) relaxed up to 6 Å on each side of the interface, and the same atoms of each slab alone, for up to three pairs of endings. The values are those of the pair with the highest work of separation less the cost of its two cuts, which is the potential's less what the bare slabs gain in DFT. Band edges are those of the unstrained bulk crystals in HSE06, plus any spin–orbit shift from r²SCAN in VASP, lined up by the atoms' potentials in each slab's middle, and followed to the interface along any field there.", "check_against_measurements": {"summary": "The valence offsets were compared with published measurements on 103 pairs, whatever face was measured, and the conduction offsets on 40, many of them derived from measured gaps. They were 0.91 and 0.93 eV off (root mean square). Half of the valence offsets were within 0.38 eV, but 19 missed by over 1 eV, and the worst by 3.9 eV. Sorted afterwards, those with a face that is said to be made neutral by a partly filled plane, or with a warning of a field, did no better than predicting no change, and those with a gap of over 6 eV were about 1.2 eV off. The work and the dipole are unchecked. About a fifth of the library was added after this comparison: most of its magnets, ordered alloys and semimetals, every crystal of over 24 atoms, and those with Pr, Nd or a noble gas.", "properties": {"valence offset": {"bar": "missed, with a mean error in a change of 0.92 eV, against a bar of 0.35 and 1.76 for predicting no change", "least_change_taken_as_resolved": "0.95 eV"}, "conduction offset": {"bar": "missed, with a mean error in a change of 0.70 eV, against a bar of 0.35 and 1.42 for predicting no change", "least_change_taken_as_resolved": "0.95 eV"}}}, "known_limit": "Our DFT code often warns that a k-mesh, which is shifted off Γ, lacks the crystal's symmetry. For 107 bulk crystals with that warning, the HSE06 gaps were within 0.1 eV of VASP's. Its effect on the slabs is untested.", "warnings": ["Nothing tests how far the two crystals would react in time, or whether this interface could be grown. Other faces, endings or oxygen contents can give very different values."], "caution": "Some of these results are doubtful; see the notes after them.", "substrate": {"formula": "LiZnN", "space_group": "F-43m", "lattice_lengths_A": [4.86, 4.86, 4.86], "face": "(110)", "cells_in_the_ending": 1, "outer_planes_before_relaxing": "LiZnN, LiZnN at 1.7 Å", "on_the_relaxed_bare_face": "each element's outermost atom lies at a depth of 0.0 Å for Li, 0.4 Å for N and 0.6 Å for Zn", "hse06_gap_eV": 1.9, "r2scan_rvv10_gap_without_spin_orbit_coupling_eV": 1.03, "spin_orbit_coupling_included": true, "bare_ionisation_energy_eV": 4.47, "bare_electron_affinity_eV": 2.57}, "film": {"formula": "Ga2O3", "space_group": "R-3c", "lattice_lengths_A": [4.985, 4.985, 13.421], "face": "(01-12)", "cells_in_the_ending": 1, "outer_planes_before_relaxing": "O₂, Ga₂ at 0.3 Å, O₂ at 1.1 Å, Ga₂ at 1.9 Å", "on_the_relaxed_bare_face": "each element's outermost atom lies at a depth of 0.0 Å for O and 0.4 Å for Ga", "note": "The lattice lengths are the unstrained crystal's, and the bare levels the strained film's.", "hse06_gap_eV": 4.63, "r2scan_rvv10_gap_without_spin_orbit_coupling_eV": 3.53, "spin_orbit_coupling_included": true, "bare_ionisation_energy_eV": 8.07, "bare_electron_affinity_eV": 3.43}, "fit": "2 cells of Ga₂O₃(01-12) on 3 of LiZnN(110), with [2-1-10] along [001], in 50.1 Å² and 217 atoms; the film is strained by −2.5% and −3.1% in the plane and +3.4% along its normal", "values": {"valence_offset_eV": -2.38, "conduction_offset_eV": 0.36, "work_of_separation_J_per_m2": 2.18, "shortest_distance_across_A": 1.8, "interface_dipole_eV": 1.22, "alignment": "straddling (type I), with the lower conduction edge in LiZnN and the higher valence edge in LiZnN"}, "standard_errors": {}, "definitions": {"valence_offset_eV": "The film's valence edge less the substrate's.", "conduction_offset_eV": "The film's conduction edge less the substrate's.", "work_of_separation_J_per_m2": "The energy to part the interface into two relaxed slabs, with the film still strained.", "shortest_distance_across_A": "The shortest distance between an atom of the substrate and one of the film.", "interface_dipole_eV": "How far joining raises the film's levels against the substrate's, from where a common vacuum level puts them."}, "search": ["the learned potential PET-MAD, with D3's dispersion, relaxed 32 placings, and has a work of separation of 2.25 J/m² for this one", "LiZnN ends, before relaxing and in one cell of its face, in LiZnN, LiZnN at 1.7 Å", "Ga₂O₃ ends, before relaxing and in one cell of its face, in O₂, Ga₂ at 0.3 Å, O₂ at 1.1 Å, Ga₂ at 1.9 Å"], "other_endings": [], "bonding": "shortest distance across 1.80 Å (O–Li, the film's atom first); contacts within 1.17 times their covalent radii and 0.7 Å of both atoms' shortest: O–Li 12.0 per nm² at 1.80–2.09 Å, Ga–N 6.0 per nm² at 1.95–2.08 Å, O–Zn 2.0 per nm² at 2.00 Å, Ga–Li 4.0 per nm² at 2.45–2.51 Å, Ga–Zn 4.0 per nm² at 2.68–2.73 Å", "structure": {"cell_A": [[0.0, 4.86, 0.0], [-10.309, 0.0, 0.0], [0.0, 0.0, 53.76]], "symbols": "Li Zn N Li Zn N Li Zn N Li Zn N Li Zn N Li Zn N Li Zn N Li Zn N Li Zn N Li Zn N Li Zn N Li Zn N Li Zn N Li Zn N Li Zn N Li Zn N Li Zn N Li Zn N Li Zn N Li Zn N Li Zn N Li Zn N Li Zn N Li Zn N Li Zn N Li Zn N Li Zn N Li Zn N Li Zn N Li Zn N Li Zn N Li Zn N Li Zn N Li Zn N Li Zn N Li Zn N Li Zn N Li Zn N Li Zn N O O Ga Ga O O Ga Ga O O O O Ga Ga O O Ga Ga O O O O Ga Ga O O Ga Ga O O O O Ga Ga O O Ga Ga O O O O Ga Ga O O Ga Ga O O O O Ga Ga O O Ga Ga O O O O Ga Ga O O Ga Ga O O O O Ga Ga O O Ga Ga O O O O Ga Ga O O Ga Ga O O O O Ga Ga O O Ga Ga O O", "substrate_atoms": 117, "positions_from_the_learned_potential_A": [[-3.44, 0.0, 6.94], [-6.87, 2.65, 7.46], [-5.15, 3.62, 7.3], [-5.15, 2.38, 9.03], [-5.16, 4.84, 8.9], [-6.87, 1.21, 8.92], [-6.87, 0.0, 10.65], [-3.44, 2.45, 10.69], [-5.15, 3.65, 10.68], [-5.15, 2.43, 12.38], [-5.15, 0.0, 12.38], [-3.44, 1.21, 12.38], [-6.87, 0.0, 14.1], [-6.87, 2.43, 14.1], [-5.15, 3.64, 14.1], [-5.15, 2.43, 15.82], [-5.15, 0.0, 15.82], [-6.87, 1.21, 15.82], [-3.44, 0.0, 17.53], [-6.87, 2.43, 17.53], [-5.15, 3.64, 17.53], [-5.15, 2.43, 19.25], [-5.15, 0.0, 19.25], [-6.87, 1.21, 19.25], [-6.87, 0.0, 20.97], [-3.44, 2.43, 20.97], [-5.15, 3.64, 20.97], [-5.15, 2.43, 22.69], [-5.15, 4.86, 22.69], [-3.44, 1.21, 22.69], [-6.93, 0.05, 24.42], [-6.89, 2.48, 24.37], [-5.19, 3.67, 24.38], [-5.16, 2.48, 25.99], [-5.23, 0.08, 26.09], [-6.92, 1.36, 26.18], [-6.5, 0.49, 28.19], [-6.88, 2.96, 27.57], [-5.11, 3.85, 27.84], [-0.0, 0.0, 6.94], [-3.44, 2.65, 7.46], [-1.72, 3.62, 7.3], [-1.72, 2.38, 9.03], [-1.72, 4.84, 8.9], [-3.44, 1.21, 8.92], [-3.44, 0.0, 10.65], [-10.31, 2.45, 10.69], [-1.72, 3.65, 10.68], [-1.72, 2.43, 12.38], [-1.72, 0.0, 12.38], [-0.0, 1.21, 12.38], [-3.44, 0.0, 14.1], [-3.44, 2.43, 14.1], [-1.72, 3.64, 14.1], [-1.72, 2.43, 15.82], [-1.72, 0.0, 15.82], [-3.44, 1.21, 15.82], [-0.0, 0.0, 17.53], [-3.44, 2.43, 17.53], [-1.72, 3.64, 17.53], [-1.72, 2.43, 19.25], [-1.72, 0.0, 19.25], [-3.44, 1.21, 19.25], [-3.44, 0.0, 20.97], [-0.0, 2.43, 20.97], [-1.72, 3.64, 20.97], [-1.72, 2.43, 22.69], [-1.72, 4.86, 22.69], [-0.0, 1.21, 22.69], [-3.36, 0.0, 24.53], [-3.43, 2.43, 24.4], [-1.7, 3.62, 24.38], [-1.85, 2.01, 26.2], [-1.27, 4.42, 26.23], [-3.6, 1.23, 26.07], [-3.26, 4.71, 27.52], [-3.78, 2.28, 27.84], [-1.81, 3.2, 27.77], [-6.88, 0.0, 6.94], [-10.31, 2.65, 7.46], [-8.59, 3.62, 7.3], [-8.59, 2.38, 9.03], [-8.59, 4.84, 8.9], [-10.31, 1.21, 8.92], [-0.0, 0.0, 10.65], [-6.87, 2.45, 10.69], [-8.59, 3.65, 10.68], [-8.59, 2.43, 12.38], [-8.59, 0.0, 12.38], [-6.87, 1.21, 12.38], [0.0, 0.0, 14.1], [0.0, 2.43, 14.1], [-8.59, 3.64, 14.1], [-8.59, 2.43, 15.82], [-8.59, 0.0, 15.82], [0.0, 1.21, 15.82], [-6.87, 0.0, 17.53], [0.0, 2.43, 17.53], [-8.59, 3.64, 17.53], [-8.59, 2.43, 19.25], [-8.59, 0.0, 19.25], [0.0, 1.21, 19.25], [0.0, 0.0, 20.97], [-6.87, 2.43, 20.97], [-8.59, 3.64, 20.97], [-8.59, 2.43, 22.69], [-8.59, 4.86, 22.69], [-6.87, 1.21, 22.69], [-10.25, 0.0, 24.35], [-0.05, 2.41, 24.38], [-8.6, 3.65, 24.38], [-8.63, 2.45, 26.0], [-8.61, 0.07, 26.28], [-0.01, 1.13, 26.0], [-1.31, 4.71, 28.88], [-10.24, 2.28, 27.67], [-8.74, 3.59, 27.77], [-7.7, 0.51, 46.82], [-10.27, 1.56, 46.82], [-8.54, 2.09, 46.39], [-5.96, 4.84, 46.39], [-9.7, 3.75, 45.75], [-7.12, 3.18, 45.75], [-8.24, 4.63, 44.91], [-0.51, 2.29, 44.91], [-8.98, 1.5, 44.51], [-6.4, 0.57, 44.51], [-0.37, 2.99, 43.11], [-8.1, 3.94, 43.11], [-6.27, 4.69, 42.76], [-8.85, 2.24, 42.76], [-7.42, 1.29, 41.94], [-10.0, 0.77, 41.94], [-5.99, 2.24, 41.12], [-8.57, 4.69, 41.12], [-6.74, 3.94, 40.79], [-9.32, 2.98, 40.79], [-8.42, 0.55, 39.33], [-0.69, 1.51, 39.33], [-9.17, 2.26, 39.01], [-6.59, 4.67, 39.01], [-0.0, 3.72, 38.18], [-7.73, 3.2, 38.19], [-8.88, 4.67, 37.36], [-6.3, 2.26, 37.36], [-9.63, 1.51, 37.03], [-7.05, 0.55, 37.03], [-6.16, 2.98, 35.58], [-8.73, 3.94, 35.58], [-6.9, 4.68, 35.25], [-9.48, 2.24, 35.25], [-8.05, 1.29, 34.45], [-0.34, 0.77, 34.41], [-6.61, 2.25, 33.67], [-9.22, 4.67, 33.63], [-7.38, 3.92, 33.3], [-9.98, 2.97, 33.22], [-9.06, 0.55, 31.9], [-6.43, 1.48, 31.92], [-9.85, 2.18, 31.45], [-7.3, 4.68, 31.56], [-0.66, 3.71, 30.45], [-8.43, 3.16, 30.67], [-9.23, 4.5, 29.44], [-6.9, 2.19, 30.19], [-0.06, 1.23, 29.35], [-7.64, 0.58, 29.65], [-2.54, 0.51, 46.82], [-5.12, 1.56, 46.82], [-3.38, 2.09, 46.39], [-0.81, 4.84, 46.39], [-4.54, 3.75, 45.75], [-1.96, 3.18, 45.75], [-3.08, 4.63, 44.91], [-5.66, 2.29, 44.91], [-3.82, 1.5, 44.51], [-1.25, 0.57, 44.51], [-5.52, 2.99, 43.11], [-2.94, 3.94, 43.11], [-1.12, 4.69, 42.76], [-3.7, 2.24, 42.76], [-2.27, 1.29, 41.94], [-4.84, 0.77, 41.94], [-0.83, 2.24, 41.12], [-3.41, 4.69, 41.12], [-1.58, 3.94, 40.79], [-4.16, 2.98, 40.79], [-3.26, 0.55, 39.33], [-5.84, 1.51, 39.33], [-4.01, 2.26, 39.01], [-1.44, 4.67, 39.01], [-5.16, 3.72, 38.18], [-2.58, 3.2, 38.19], [-3.72, 4.67, 37.36], [-1.15, 2.26, 37.36], [-4.47, 1.51, 37.03], [-1.9, 0.55, 37.03], [-1.0, 2.98, 35.58], [-3.58, 3.94, 35.58], [-1.75, 4.68, 35.25], [-4.33, 2.24, 35.25], [-2.89, 1.29, 34.4], [-5.47, 0.77, 34.43], [-1.45, 2.22, 33.59], [-4.04, 4.71, 33.6], [-2.22, 3.91, 33.23], [-4.77, 3.0, 33.29], [-3.87, 0.57, 31.79], [-1.37, 1.52, 31.72], [-4.56, 2.29, 31.54], [-2.07, 4.64, 31.5], [-5.82, 3.72, 30.78], [-3.25, 3.28, 30.53], [-4.52, 4.65, 29.7], [-1.79, 2.31, 29.66], [-5.27, 1.53, 29.42], [-2.84, 0.78, 29.16]], "relaxed_positions_A": [[-3.44, 0.0, 6.94], [-6.87, 2.65, 7.46], [-5.15, 3.62, 7.3], [-5.15, 2.38, 9.03], [-5.16, 4.84, 8.9], [-6.87, 1.21, 8.92], [-6.87, 0.0, 10.65], [-3.44, 2.45, 10.69], [-5.15, 3.65, 10.68], [-5.15, 2.43, 12.38], [-5.15, 0.0, 12.38], [-3.44, 1.21, 12.38], [-6.87, 0.0, 14.1], [-6.87, 2.43, 14.1], [-5.15, 3.64, 14.1], [-5.15, 2.43, 15.82], [-5.15, 0.0, 15.82], [-6.87, 1.21, 15.82], [-3.44, 0.0, 17.53], [-6.87, 2.43, 17.53], [-5.15, 3.64, 17.53], [-5.15, 2.43, 19.25], [-5.15, 0.0, 19.25], [-6.87, 1.21, 19.25], [-6.87, 0.0, 20.97], [-3.44, 2.43, 20.97], [-5.15, 3.64, 20.97], [-5.15, 2.43, 22.69], [-5.15, 4.86, 22.69], [-3.44, 1.21, 22.69], [-6.93, 0.05, 24.42], [-6.89, 2.48, 24.36], [-5.19, 3.67, 24.4], [-5.17, 2.46, 25.97], [-5.22, 0.07, 26.1], [-6.91, 1.35, 26.2], [-6.5, 0.49, 28.2], [-6.88, 2.94, 27.59], [-5.11, 3.84, 27.87], [-0.0, 0.0, 6.94], [-3.44, 2.65, 7.46], [-1.72, 3.62, 7.3], [-1.72, 2.38, 9.03], [-1.72, 4.84, 8.9], [-3.44, 1.21, 8.92], [-3.44, 0.0, 10.65], [-10.31, 2.45, 10.69], [-1.72, 3.65, 10.68], [-1.72, 2.43, 12.38], [-1.72, 0.0, 12.38], [0.0, 1.21, 12.38], [-3.44, 0.0, 14.1], [-3.44, 2.43, 14.1], [-1.72, 3.64, 14.1], [-1.72, 2.43, 15.82], [-1.72, 0.0, 15.82], [-3.44, 1.21, 15.82], [0.0, 0.0, 17.53], [-3.44, 2.43, 17.53], [-1.72, 3.64, 17.53], [-1.72, 2.43, 19.25], [-1.72, 0.0, 19.25], [-3.44, 1.21, 19.25], [-3.44, 0.0, 20.97], [0.0, 2.43, 20.97], [-1.72, 3.64, 20.97], [-1.72, 2.43, 22.69], [-1.72, 4.86, 22.69], [0.0, 1.21, 22.69], [-3.36, -0.0, 24.53], [-3.43, 2.43, 24.4], [-1.71, 3.61, 24.4], [-1.84, 2.01, 26.2], [-1.27, 4.42, 26.23], [-3.59, 1.22, 26.09], [-3.25, 4.71, 27.55], [-3.77, 2.29, 27.83], [-1.81, 3.2, 27.8], [-6.88, 0.0, 6.94], [-10.31, 2.65, 7.46], [-8.59, 3.62, 7.3], [-8.59, 2.38, 9.03], [-8.59, 4.84, 8.9], [-10.31, 1.21, 8.92], [-0.0, 0.0, 10.65], [-6.87, 2.45, 10.69], [-8.59, 3.65, 10.68], [-8.59, 2.43, 12.38], [-8.59, 0.0, 12.38], [-6.87, 1.21, 12.38], [0.0, 0.0, 14.1], [0.0, 2.43, 14.1], [-8.59, 3.64, 14.1], [-8.59, 2.43, 15.82], [-8.59, 0.0, 15.82], [0.0, 1.21, 15.82], [-6.87, 0.0, 17.53], [0.0, 2.43, 17.53], [-8.59, 3.64, 17.53], [-8.59, 2.43, 19.25], [-8.59, 0.0, 19.25], [0.0, 1.21, 19.25], [0.0, 0.0, 20.97], [-6.87, 2.43, 20.97], [-8.59, 3.64, 20.97], [-8.59, 2.43, 22.69], [-8.59, 4.86, 22.69], [-6.87, 1.21, 22.69], [-10.25, 0.0, 24.35], [-0.04, 2.41, 24.39], [-8.6, 3.66, 24.4], [-8.62, 2.44, 26.01], [-8.61, 0.06, 26.28], [-0.0, 1.12, 26.02], [-1.29, 4.72, 28.9], [-10.23, 2.26, 27.68], [-8.73, 3.58, 27.79], [-7.7, 0.5, 46.83], [-10.28, 1.55, 46.83], [-8.54, 2.08, 46.4], [-5.97, 4.83, 46.4], [-9.7, 3.74, 45.76], [-7.12, 3.17, 45.77], [-8.24, 4.62, 44.92], [-0.51, 2.28, 44.92], [-8.98, 1.49, 44.52], [-6.41, 0.56, 44.52], [-0.37, 2.98, 43.12], [-8.1, 3.93, 43.12], [-6.28, 4.68, 42.77], [-8.86, 2.23, 42.77], [-7.43, 1.28, 41.95], [-10.0, 0.76, 41.95], [-5.99, 2.23, 41.13], [-8.57, 4.68, 41.13], [-6.74, 3.93, 40.8], [-9.32, 2.97, 40.8], [-8.42, 0.54, 39.35], [-0.69, 1.5, 39.35], [-9.17, 2.24, 39.02], [-6.6, 4.65, 39.02], [-0.01, 3.71, 38.2], [-7.74, 3.19, 38.2], [-8.88, 4.66, 37.38], [-6.31, 2.25, 37.38], [-9.63, 1.5, 37.05], [-7.06, 0.54, 37.05], [-6.16, 2.97, 35.59], [-8.74, 3.93, 35.59], [-6.91, 4.67, 35.26], [-9.49, 2.22, 35.26], [-8.05, 1.28, 34.48], [-0.34, 0.76, 34.45], [-6.62, 2.24, 33.68], [-9.23, 4.66, 33.64], [-7.39, 3.92, 33.33], [-9.98, 2.96, 33.24], [-9.06, 0.56, 31.93], [-6.44, 1.48, 31.94], [-9.87, 2.17, 31.44], [-7.31, 4.68, 31.57], [-0.67, 3.71, 30.48], [-8.43, 3.17, 30.69], [-9.22, 4.5, 29.44], [-6.9, 2.19, 30.21], [-0.04, 1.24, 29.4], [-7.64, 0.58, 29.67], [-2.55, 0.5, 46.83], [-5.12, 1.55, 46.83], [-3.39, 2.08, 46.4], [-0.81, 4.83, 46.4], [-4.55, 3.74, 45.76], [-1.97, 3.17, 45.77], [-3.09, 4.62, 44.92], [-5.67, 2.28, 44.92], [-3.83, 1.49, 44.52], [-1.25, 0.56, 44.52], [-5.53, 2.98, 43.12], [-2.95, 3.93, 43.12], [-1.13, 4.68, 42.77], [-3.7, 2.23, 42.77], [-2.27, 1.28, 41.95], [-4.85, 0.76, 41.95], [-0.84, 2.23, 41.13], [-3.42, 4.68, 41.13], [-1.59, 3.93, 40.8], [-4.17, 2.97, 40.8], [-3.27, 0.54, 39.35], [-5.85, 1.5, 39.35], [-4.02, 2.24, 39.02], [-1.44, 4.65, 39.02], [-5.16, 3.71, 38.2], [-2.59, 3.19, 38.2], [-3.73, 4.66, 37.38], [-1.15, 2.25, 37.38], [-4.48, 1.5, 37.05], [-1.9, 0.54, 37.05], [-1.01, 2.97, 35.59], [-3.58, 3.93, 35.59], [-1.75, 4.67, 35.26], [-4.33, 2.22, 35.26], [-2.89, 1.28, 34.44], [-5.47, 0.76, 34.46], [-1.46, 2.21, 33.59], [-4.04, 4.69, 33.61], [-2.22, 3.91, 33.25], [-4.77, 2.98, 33.31], [-3.87, 0.56, 31.84], [-1.37, 1.5, 31.77], [-4.57, 2.26, 31.53], [-2.08, 4.63, 31.51], [-5.83, 3.72, 30.8], [-3.26, 3.28, 30.56], [-4.53, 4.62, 29.7], [-1.81, 2.33, 29.64], [-5.24, 1.52, 29.51], [-2.83, 0.75, 29.22]], "largest_force_eV_per_A": 0.037}, "notes_on_the_results": {"warnings": ["The joined cell has rearranged, moving an atom of Li in LiZnN by 1.7 Å, and another search could end elsewhere.", "The crystals have begun to react or mix, and the values include that. These atoms have lost at least half of their shortest bonds to their own crystal, and are bonded to the other: 1 Li of LiZnN (from N to O)."]}, "run_times": ["structure search with the learned potential PET-MAD and D3 (217 atoms): 941 s on 16 vCPUs (AMD EPYC).", "r²SCAN+rVV10 potentials and edges of a bulk crystal in our DFT code, 2 runs (3 to 10 atoms): 3 to 5 s each on 16 vCPUs (AMD EPYC).", "HSE06 band edges of a bulk crystal in our DFT code, 2 runs (3 to 10 atoms): 5 to 7 s each on 16 vCPUs (AMD EPYC).", "r²SCAN+rVV10 relaxation of a slab in our DFT code, 3 runs (100 to 217 atoms): 89 to 969 s each on 16 vCPUs (AMD EPYC, Intel Xeon).", "r²SCAN+rVV10 single point of a slab in our DFT code, 3 runs (100 to 217 atoms): 60 to 211 s each on 16 vCPUs (AMD EPYC, Intel Xeon)."]}